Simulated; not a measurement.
{"formula": "Co4GaS8", "space_group": "F-43m", "property": "plasma frequency and Fermi velocity", "method": {"name": "r²SCAN", "program": "The DFT code and BoltzTraP2 26.3.1", "known_error": "In our tests on 28 metals, its plasma frequencies missed the measured ones by 13% in the median and were mostly too high, most of all in the magnets Fe and FeSn, at 1.7 and 2.6 times the measured."}, "notes": ["BoltzTraP2 interpolated the bands from 45 irreducible k-points. The sums over the Fermi surface are at 300 K, without spin–orbit coupling. The plasma frequency is Drude's, unscreened. All electrons are taken to have one mean free path λ, which isn't calculated. Correlations that make electrons heavier are left out.", "These are the figures of the magnetic order that is given, and can change much with that order."], "caution": "The crystal's structure or ground state is in some doubt; see the notes after the results.", "structure": {"cell": {"a": 9.529}, "sites": [["Co", "16e", 0.3793, 0.3793, 0.3793], ["Ga", "4a", 0, 0, 0], ["S", "16e", 0.1383, 0.1383, 0.1383], ["S", "16e", 0.6109, 0.6109, 0.6109]], "relaxed_in": "r²SCAN", "starting_structure": "a guess, made by putting other elements into a structure that a learned potential had relaxed, and scaling its cell"}, "values": {"plasma_frequency_eV": 1.09, "rms_fermi_velocity_1e5_m_per_s": 0.99, "resistivity_times_mean_free_path_1e-16_ohm_m2": 44.9, "spin_polarisation_of_current_percent": -89}, "ground_state": {"method": "r²SCAN", "program": "dft", "energy_above_hull_meV_per_atom": 42, "magnetic_order": "ferromagnetic", "kind_of_order_is_decided_in_this_method": false}, "notes_on_the_results": {"notes": ["The mean plasma frequency is 0.25 eV for the majority spin and 1.06 eV for the minority spin, which add in squares. In these sums the two spins have 0.10 and 0.68 states per eV and atom, with root-mean-square velocities of 0.64 and 1.03 × 10⁵ m/s. With one relaxation time, the current's spin polarisation is 89%, in favour of the minority spin.", "The remaining notes are on the crystal's structure and ground state.", "The magnetic order is undecided, since the lowest states are too close to rank with confidence. DFT often gives a metal weak moments that the real one lacks, so this one's may not be real.", "The ground state's Fermi level lies less than 0.1 eV below a gap of about 0.8 eV, with 1 hole between them for every 13 atoms."]}, "run_times": {"this_property": ["r²SCAN single point with band energies, 3 runs (13 atoms, 432 k-points, spin-polarised): from 10 s (bands at 45 k-points) to 50 s (bands at 320 k-points) on 16 vCPUs (AMD EPYC), summing to 73 s.", "BoltzTraP2, band interpolation and Boltzmann transport, 2 runs (13 atoms, 11 bands): 4 s (20 irreducible k-points) and 4 s (45 irreducible k-points) on 4 vCPUs (AMD EPYC).", "Together these used 20 vCPU-minutes."]}}